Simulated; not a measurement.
{"material": "Pnma BaCu₂Se₂(001) on Pnnm FeP₂(010)", "family": "junctions of semiconductors and insulators", "design": {"substrate": "FeP2", "film": "BaCu2Se2", "fit": 1}, "method": "One abrupt interface between two stoichiometric slabs in vacuum, at 0 K, with the film strained to the substrate. Indices are on the axes of each space group's standard setting. Each crystal was relaxed beforehand in r²SCAN+rVV10 in VASP. The learned potential PET-MAD ranked its faces and endings, and with D3 chose the arrangement, and but for magnetic metals and some other magnets set the film's thinning and inner displacements and each slab's far face, which DFT holds as they are. r²SCAN+rVV10 in our DFT code (PAW, 480 eV, dipole correction) relaxed up to 6 Å on each side of the interface, and the same atoms of each slab alone, for up to three pairs of endings. The values are those of the pair with the highest work of separation less the cost of its two cuts, which is the potential's less what the bare slabs gain in DFT. Band edges are those of the unstrained bulk crystals in HSE06, plus any spin–orbit shift from r²SCAN in VASP, lined up by the atoms' potentials in each slab's middle, and followed to the interface along any field there.", "check_against_measurements": {"summary": "The valence offsets were compared with published measurements on 103 pairs, whatever face was measured, and the conduction offsets on 40, many of them derived from measured gaps. They were 0.91 and 0.93 eV off (root mean square). Half of the valence offsets were within 0.38 eV, but 19 missed by over 1 eV, and the worst by 3.9 eV. Sorted afterwards, those with a face that is said to be made neutral by a partly filled plane, or with a warning of a field, did no better than predicting no change, and those with a gap of over 6 eV were about 1.2 eV off. The work and the dipole are unchecked. About a fifth of the library was added after this comparison: most of its magnets, ordered alloys and semimetals, every crystal of over 24 atoms, and those with Pr, Nd or a noble gas.", "properties": {"valence offset": {"bar": "missed, with a mean error in a change of 0.92 eV, against a bar of 0.35 and 1.76 for predicting no change", "least_change_taken_as_resolved": "0.95 eV"}, "conduction offset": {"bar": "missed, with a mean error in a change of 0.70 eV, against a bar of 0.35 and 1.42 for predicting no change", "least_change_taken_as_resolved": "0.95 eV"}}}, "warnings": ["Nothing tests how far the two crystals would react in time, or whether this interface could be grown. Other faces, endings or oxygen contents can give very different values."], "caution": "Some of these results are doubtful; see the notes after them.", "substrate": {"formula": "FeP2", "space_group": "Pnnm", "lattice_lengths_A": [4.918, 5.621, 2.711], "face": "(010)", "cells_in_the_ending": 1, "outer_planes_before_relaxing": "P, Fe at 0.7 Å, P at 1.5 Å, P at 2.8 Å", "on_the_relaxed_bare_face": "each element's outermost atom lies at a depth of 0.0 Å for P and 0.9 Å for Fe", "hse06_gap_eV": 1.61, "r2scan_rvv10_gap_without_spin_orbit_coupling_eV": 0.68, "spin_orbit_coupling_included": false, "bare_ionisation_energy_eV": 6.5, "bare_electron_affinity_eV": 4.88}, "film": {"formula": "BaCu2Se2", "space_group": "Pnma", "lattice_lengths_A": [9.511, 4.175, 10.752], "face": "(001)", "cells_in_the_ending": 1, "outer_planes_before_relaxing": "Cu, CuSe at 0.8 Å, CuSe at 1.6 Å, Cu at 2.4 Å", "on_the_relaxed_bare_face": "each element's outermost atom lies at a depth of 0.0 Å for Se, 0.2 Å for Cu and 2.8 Å for Ba", "note": "The lattice lengths are the unstrained crystal's, and the bare levels the strained film's.", "hse06_gap_eV": 1.69, "r2scan_rvv10_gap_without_spin_orbit_coupling_eV": 1.0, "spin_orbit_coupling_included": true, "bare_ionisation_energy_eV": 5.47, "bare_electron_affinity_eV": 3.78}, "fit": "2 cells of BaCu₂Se₂(001) on 6 of FeP₂(010), with [010] along [001], in 80.0 Å² and 244 atoms; the film is strained by +3.4% and −2.6% in the plane and +0.0% along its normal", "values": {"valence_offset_eV": 0.69, "conduction_offset_eV": 0.76, "work_of_separation_J_per_m2": 1.46, "shortest_distance_across_A": 2.2, "interface_dipole_eV": -0.34, "alignment": "staggered (type II), with the lower conduction edge in FeP₂ and the higher valence edge in BaCu₂Se₂"}, "standard_errors": {"valence_offset_eV": 0.2, "conduction_offset_eV": 0.2, "interface_dipole_eV": 0.2}, "definitions": {"valence_offset_eV": "The film's valence edge less the substrate's.", "conduction_offset_eV": "The film's conduction edge less the substrate's.", "work_of_separation_J_per_m2": "The energy to part the interface into two relaxed slabs, with the film still strained.", "shortest_distance_across_A": "The shortest distance between an atom of the substrate and one of the film.", "interface_dipole_eV": "How far joining raises the film's levels against the substrate's, from where a common vacuum level puts them.", "standard_errors": "Rough allowances for tied endings, a field in a slab, charge in r²SCAN's bands or a semimetal's gap on the k-mesh. They aren't statistical, and leave out the method's own error."}, "search": ["the learned potential PET-MAD, with D3's dispersion, relaxed 48 placings of 3 pairs of endings, and has a work of separation of 1.66 J/m² for this one", "FeP₂ ends, before relaxing and in one cell of its face, in P, Fe at 0.7 Å, P at 1.5 Å, P at 2.8 Å", "BaCu₂Se₂ ends, before relaxing and in one cell of its face, in Cu, CuSe at 0.8 Å, CuSe at 1.6 Å, Cu at 2.4 Å"], "other_endings": ["in the same DFT with BaCu₂Se₂ ending in CuSe, Cu at 0.8 Å, BaSe at 1.4 Å, which ranks 0.09 J/m² behind: valence offset +0.94 eV, conduction offset +1.01 eV, dipole −0.52 eV and work of separation 1.42 J/m², with a bare ionisation energy of 5.04 eV for BaCu₂Se₂ and Cu–P nearest across (its joined cell's furthest atom, of Cu, moved 1.35 Å; less sure, for a field in a slab, charge in r²SCAN's own bands, states deep in a bare slab's gap and a rearranged joined cell)", "in the same DFT with BaCu₂Se₂ ending in BaSe, BaSe at 1.7 Å, Cu at 2.4 Å, which ranks 0.88 J/m² behind: valence offset +0.66 eV, conduction offset +0.73 eV, dipole −2.69 eV and work of separation 0.58 J/m², with a bare ionisation energy of 3.15 eV for BaCu₂Se₂ and Se–P nearest across (its joined cell's furthest atom, of Ba, moved 0.35 Å; less sure, for a field in a slab, next to no gap in the joined cell and states deep in a bare slab's gap)"], "bonding": "shortest distance across 2.20 Å (Cu–P, the film's atom first); contacts within 1.17 times their covalent radii and 0.7 Å of both atoms' shortest: Cu–P 10.0 per nm² at 2.20–2.52 Å, Se–Fe 2.5 per nm² at 2.71 Å", "structure": {"cell_A": [[8.132, 0.0, 0.0], [0.0, 9.836, 0.0], [0.0, 0.0, 61.44]], "symbols": "P Fe P P Fe P P Fe P P Fe P P Fe P P Fe P P Fe P P Fe P P Fe P P Fe P P Fe P P Fe P P Fe P P Fe P P Fe P P Fe P P Fe P P Fe P P Fe P P Fe P P Fe P P Fe P P Fe P P Fe P P Fe P P Fe P P Fe P P Fe P P Fe P P Fe P P Fe P P Fe P P Fe P P Fe P P Fe P P Fe P P Fe P P Fe P P Fe P P Fe P P Fe P P Fe P P Fe P P Fe P P Fe P P Fe P P Fe P P Fe P Se Ba Ba Se Cu Cu Se Se Cu Cu Se Ba Ba Se Cu Cu Se Se Cu Cu Se Ba Ba Se Cu Cu Se Se Cu Cu Se Ba Ba Se Cu Cu Se Se Cu Cu Se Ba Ba Se Cu Cu Se Se Cu Cu Se Ba Ba Se Cu Cu Se Se Cu Cu Se Ba Ba Se Cu Cu Se Se Cu Cu Se Ba Ba Se Cu Cu Se Se Cu Cu Se Ba Ba Se Cu Cu Se Se Cu Cu Se Ba Ba Se Cu Cu Se Se Cu Cu", "substrate_atoms": 144, "positions_from_the_learned_potential_A": [[0.0, 4.11, 6.55], [1.35, 2.54, 7.38], [0.0, 0.9, 7.99], [1.36, 3.31, 9.36], [0.0, 0.01, 10.08], [1.36, 1.61, 10.81], [0.0, 4.08, 12.13], [1.36, 2.46, 12.87], [0.0, 0.84, 13.6], [1.36, 3.3, 14.94], [0.0, 0.0, 15.68], [1.36, 1.62, 16.41], [0.0, 4.08, 17.75], [1.36, 2.46, 18.49], [0.0, 0.84, 19.22], [1.36, 3.3, 20.57], [0.0, 0.0, 21.3], [1.36, 1.62, 22.03], [0.0, 4.05, 23.34], [1.36, 2.45, 24.1], [8.13, 0.84, 24.79], [1.37, 3.33, 26.14], [8.13, 0.05, 26.78], [1.21, 1.74, 27.65], [0.0, 9.02, 6.55], [1.35, 7.46, 7.38], [0.0, 5.82, 7.99], [1.36, 8.23, 9.36], [0.0, 4.92, 10.08], [1.36, 6.52, 10.81], [0.0, 9.0, 12.13], [1.36, 7.38, 12.87], [0.0, 5.76, 13.6], [1.36, 8.22, 14.94], [0.0, 4.92, 15.68], [1.36, 6.54, 16.41], [0.0, 9.0, 17.75], [1.36, 7.38, 18.49], [0.0, 5.76, 19.22], [1.36, 8.22, 20.57], [0.0, 4.92, 21.3], [1.36, 6.54, 22.03], [8.13, 8.99, 23.34], [1.36, 7.38, 24.08], [8.13, 5.76, 24.76], [1.35, 8.29, 26.1], [8.13, 4.96, 26.73], [1.32, 6.55, 27.42], [2.71, 4.11, 6.55], [4.07, 2.54, 7.38], [2.71, 0.9, 7.99], [4.07, 3.31, 9.36], [2.71, 0.01, 10.08], [4.07, 1.61, 10.81], [2.71, 4.08, 12.13], [4.07, 2.46, 12.87], [2.71, 0.84, 13.6], [4.07, 3.3, 14.94], [2.71, 0.0, 15.68], [4.07, 1.62, 16.41], [2.71, 4.08, 17.75], [4.07, 2.46, 18.49], [2.71, 0.84, 19.22], [4.07, 3.3, 20.57], [2.71, 0.0, 21.3], [4.07, 1.62, 22.03], [2.72, 4.06, 23.36], [4.07, 2.44, 24.12], [2.71, 0.85, 24.87], [4.06, 3.31, 26.21], [2.66, 0.03, 26.95], [4.07, 1.65, 27.73], [2.71, 9.02, 6.55], [4.07, 7.46, 7.38], [2.71, 5.82, 7.99], [4.07, 8.23, 9.36], [2.71, 4.92, 10.08], [4.07, 6.52, 10.81], [2.71, 9.0, 12.13], [4.07, 7.38, 12.87], [2.71, 5.76, 13.6], [4.07, 8.22, 14.94], [2.71, 4.92, 15.68], [4.07, 6.54, 16.41], [2.71, 9.0, 17.75], [4.07, 7.38, 18.49], [2.71, 5.76, 19.22], [4.07, 8.22, 20.57], [2.71, 4.92, 21.3], [4.07, 6.54, 22.03], [2.71, 9.01, 23.38], [4.06, 7.4, 24.1], [2.72, 5.77, 24.79], [4.07, 8.32, 26.17], [2.72, 4.98, 26.79], [4.07, 6.56, 27.49], [5.42, 4.11, 6.55], [6.78, 2.54, 7.38], [5.42, 0.9, 7.99], [6.78, 3.31, 9.36], [5.42, 0.01, 10.08], [6.78, 1.61, 10.81], [5.42, 4.08, 12.13], [6.78, 2.46, 12.87], [5.42, 0.84, 13.6], [6.78, 3.3, 14.94], [5.42, 0.0, 15.68], [6.78, 1.62, 16.41], [5.42, 4.08, 17.75], [6.78, 2.46, 18.49], [5.42, 0.84, 19.22], [6.78, 3.3, 20.57], [5.42, 0.0, 21.3], [6.78, 1.62, 22.03], [5.41, 4.06, 23.36], [6.77, 2.45, 24.1], [5.42, 0.85, 24.88], [6.76, 3.33, 26.14], [5.47, 0.03, 26.95], [6.93, 1.74, 27.66], [5.42, 9.02, 6.55], [6.78, 7.46, 7.38], [5.42, 5.82, 7.99], [6.78, 8.23, 9.36], [5.42, 4.92, 10.08], [6.78, 6.52, 10.81], [5.42, 9.0, 12.13], [6.78, 7.38, 12.87], [5.42, 5.76, 13.6], [6.78, 8.22, 14.94], [5.42, 4.92, 15.68], [6.78, 6.54, 16.41], [5.42, 9.0, 17.75], [6.78, 7.38, 18.49], [5.42, 5.76, 19.22], [6.78, 8.22, 20.57], [5.42, 4.92, 21.3], [6.78, 6.54, 22.03], [5.42, 9.01, 23.38], [6.77, 7.39, 24.08], [5.41, 5.77, 24.79], [6.78, 8.29, 26.11], [5.41, 4.98, 26.79], [6.81, 6.55, 27.43], [2.04, 6.94, 54.89], [0.01, 4.54, 54.68], [0.01, 9.11, 53.49], [2.04, 2.05, 53.36], [2.04, 6.36, 52.56], [0.0, 2.64, 51.96], [0.01, 5.2, 51.75], [2.04, 8.43, 51.09], [2.04, 1.14, 51.02], [0.01, 7.37, 50.26], [0.01, 1.68, 49.64], [2.04, 4.39, 49.52], [2.04, 9.32, 48.03], [0.01, 6.6, 47.91], [0.01, 2.38, 47.27], [2.04, 5.96, 46.55], [2.04, 3.43, 46.48], [0.01, 0.28, 45.69], [0.01, 7.58, 45.62], [2.04, 1.33, 44.91], [2.04, 6.95, 44.27], [0.01, 4.23, 44.15], [0.01, 9.15, 42.65], [2.04, 2.03, 42.54], [2.04, 6.24, 41.89], [0.01, 2.66, 41.18], [0.01, 5.2, 41.1], [2.04, 8.35, 40.32], [2.04, 1.05, 40.25], [0.01, 7.3, 39.53], [0.01, 1.68, 38.89], [2.04, 4.39, 38.77], [2.04, 9.32, 37.28], [0.01, 6.6, 37.16], [0.01, 2.38, 36.52], [2.04, 5.96, 35.8], [2.04, 3.43, 35.73], [0.01, 0.28, 34.94], [0.01, 7.58, 34.88], [2.04, 1.33, 34.16], [2.04, 7.01, 33.51], [0.01, 4.17, 33.36], [0.0, 9.4, 31.84], [2.03, 2.12, 31.84], [2.02, 6.04, 31.29], [0.02, 2.98, 29.3], [0.02, 5.22, 30.33], [2.13, 8.89, 29.33], [2.49, 1.66, 29.52], [8.13, 7.41, 29.09], [6.11, 6.94, 54.89], [4.08, 4.54, 54.68], [4.07, 9.11, 53.49], [6.11, 2.05, 53.36], [6.11, 6.36, 52.56], [4.07, 2.64, 51.96], [4.08, 5.2, 51.75], [6.11, 8.43, 51.09], [6.11, 1.14, 51.02], [4.07, 7.37, 50.26], [4.07, 1.68, 49.64], [6.11, 4.39, 49.52], [6.11, 9.32, 48.03], [4.08, 6.6, 47.91], [4.08, 2.38, 47.27], [6.11, 5.96, 46.55], [6.11, 3.43, 46.48], [4.08, 0.28, 45.69], [4.08, 7.58, 45.62], [6.11, 1.33, 44.91], [6.11, 6.95, 44.27], [4.08, 4.23, 44.15], [4.07, 9.15, 42.65], [6.1, 2.03, 42.54], [6.11, 6.24, 41.89], [4.07, 2.66, 41.18], [4.08, 5.2, 41.1], [6.11, 8.35, 40.32], [6.11, 1.05, 40.25], [4.07, 7.3, 39.53], [4.07, 1.68, 38.89], [6.11, 4.39, 38.77], [6.11, 9.32, 37.28], [4.08, 6.6, 37.16], [4.08, 2.38, 36.52], [6.11, 5.96, 35.8], [6.11, 3.43, 35.73], [4.08, 0.28, 34.94], [4.08, 7.58, 34.88], [6.11, 1.33, 34.16], [6.12, 7.01, 33.51], [4.07, 4.16, 33.41], [4.07, 9.38, 31.97], [6.11, 2.11, 31.84], [6.17, 6.04, 31.29], [4.07, 3.64, 28.81], [4.09, 5.27, 30.47], [6.0, 8.88, 29.34], [5.63, 1.65, 29.51], [4.05, 7.42, 29.51]], "relaxed_positions_A": [[0.0, 4.11, 6.55], [1.35, 2.54, 7.38], [0.0, 0.9, 7.99], [1.36, 3.31, 9.36], [0.0, 0.01, 10.08], [1.36, 1.61, 10.81], [0.0, 4.08, 12.13], [1.36, 2.46, 12.87], [0.0, 0.84, 13.6], [1.36, 3.3, 14.94], [0.0, 0.0, 15.68], [1.36, 1.62, 16.41], [0.0, 4.08, 17.75], [1.36, 2.46, 18.49], [0.0, 0.84, 19.22], [1.36, 3.3, 20.57], [0.0, 0.0, 21.3], [1.36, 1.62, 22.03], [-0.0, 4.05, 23.35], [1.36, 2.44, 24.12], [8.13, 0.84, 24.83], [1.37, 3.31, 26.17], [8.13, 0.04, 26.83], [1.29, 1.68, 27.67], [0.0, 9.02, 6.55], [1.35, 7.46, 7.38], [0.0, 5.82, 7.99], [1.36, 8.23, 9.36], [0.0, 4.92, 10.08], [1.36, 6.52, 10.81], [0.0, 9.0, 12.13], [1.36, 7.38, 12.87], [0.0, 5.76, 13.6], [1.36, 8.22, 14.94], [0.0, 4.92, 15.68], [1.36, 6.54, 16.41], [0.0, 9.0, 17.75], [1.36, 7.38, 18.49], [0.0, 5.76, 19.22], [1.36, 8.22, 20.57], [0.0, 4.92, 21.3], [1.36, 6.54, 22.03], [8.13, 8.99, 23.36], [1.36, 7.38, 24.09], [8.13, 5.75, 24.78], [1.36, 8.23, 26.17], [8.13, 4.92, 26.75], [1.28, 6.52, 27.57], [2.71, 4.11, 6.55], [4.07, 2.54, 7.38], [2.71, 0.9, 7.99], [4.07, 3.31, 9.36], [2.71, 0.01, 10.08], [4.07, 1.61, 10.81], [2.71, 4.08, 12.13], [4.07, 2.46, 12.87], [2.71, 0.84, 13.6], [4.07, 3.3, 14.94], [2.71, 0.0, 15.68], [4.07, 1.62, 16.41], [2.71, 4.08, 17.75], [4.07, 2.46, 18.49], [2.71, 0.84, 19.22], [4.07, 3.3, 20.57], [2.71, 0.0, 21.3], [4.07, 1.62, 22.03], [2.71, 4.06, 23.38], [4.07, 2.45, 24.13], [2.72, 0.84, 24.88], [4.06, 3.31, 26.22], [2.66, 0.03, 26.95], [4.07, 1.66, 27.74], [2.71, 9.02, 6.55], [4.07, 7.46, 7.38], [2.71, 5.82, 7.99], [4.07, 8.23, 9.36], [2.71, 4.92, 10.08], [4.07, 6.52, 10.81], [2.71, 9.0, 12.13], [4.07, 7.38, 12.87], [2.71, 5.76, 13.6], [4.07, 8.22, 14.94], [2.71, 4.92, 15.68], [4.07, 6.54, 16.41], [2.71, 9.0, 17.75], [4.07, 7.38, 18.49], [2.71, 5.76, 19.22], [4.07, 8.22, 20.57], [2.71, 4.92, 21.3], [4.07, 6.54, 22.03], [2.71, 9.0, 23.38], [4.06, 7.39, 24.1], [2.71, 5.77, 24.83], [4.06, 8.26, 26.19], [2.7, 4.98, 26.83], [4.06, 6.56, 27.59], [5.42, 4.11, 6.55], [6.78, 2.54, 7.38], [5.42, 0.9, 7.99], [6.78, 3.31, 9.36], [5.42, 0.01, 10.08], [6.78, 1.61, 10.81], [5.42, 4.08, 12.13], [6.78, 2.46, 12.87], [5.42, 0.84, 13.6], [6.78, 3.3, 14.94], [5.42, 0.0, 15.68], [6.78, 1.62, 16.41], [5.42, 4.08, 17.75], [6.78, 2.46, 18.49], [5.42, 0.84, 19.22], [6.78, 3.3, 20.57], [5.42, 0.0, 21.3], [6.78, 1.62, 22.03], [5.42, 4.06, 23.38], [6.77, 2.44, 24.12], [5.41, 0.84, 24.88], [6.75, 3.31, 26.17], [5.46, 0.03, 26.95], [6.83, 1.67, 27.67], [5.42, 9.02, 6.55], [6.78, 7.46, 7.38], [5.42, 5.82, 7.99], [6.78, 8.23, 9.36], [5.42, 4.92, 10.08], [6.78, 6.52, 10.81], [5.42, 9.0, 12.13], [6.78, 7.38, 12.87], [5.42, 5.76, 13.6], [6.78, 8.22, 14.94], [5.42, 4.92, 15.68], [6.78, 6.54, 16.41], [5.42, 9.0, 17.75], [6.78, 7.38, 18.49], [5.42, 5.76, 19.22], [6.78, 8.22, 20.57], [5.42, 4.92, 21.3], [6.78, 6.54, 22.03], [5.42, 9.0, 23.38], [6.77, 7.38, 24.09], [5.42, 5.77, 24.83], [6.77, 8.23, 26.17], [5.43, 4.98, 26.83], [6.84, 6.52, 27.57], [2.05, 6.95, 55.04], [0.02, 4.55, 54.82], [0.01, 9.12, 53.63], [2.05, 2.06, 53.51], [2.05, 6.37, 52.7], [0.01, 2.65, 52.11], [0.02, 5.21, 51.9], [2.05, 8.44, 51.23], [2.05, 1.15, 51.16], [0.02, 7.38, 50.4], [0.02, 1.69, 49.78], [2.05, 4.4, 49.67], [2.05, 9.33, 48.17], [0.02, 6.61, 48.06], [0.02, 2.39, 47.42], [2.05, 5.97, 46.69], [2.05, 3.44, 46.63], [0.02, 0.29, 45.84], [0.02, 7.59, 45.77], [2.05, 1.34, 45.05], [2.05, 6.96, 44.41], [0.02, 4.24, 44.29], [0.02, 9.16, 42.8], [2.05, 2.04, 42.68], [2.05, 6.25, 42.04], [0.01, 2.67, 41.32], [0.02, 5.21, 41.25], [2.05, 8.36, 40.47], [2.05, 1.06, 40.4], [0.01, 7.31, 39.67], [0.02, 1.69, 39.03], [2.05, 4.4, 38.92], [2.05, 9.33, 37.42], [0.02, 6.61, 37.31], [0.02, 2.39, 36.67], [2.05, 5.97, 35.95], [2.05, 3.44, 35.88], [0.02, 0.29, 35.09], [0.02, 7.59, 35.02], [2.05, 1.34, 34.3], [2.05, 7.04, 33.61], [0.02, 4.24, 33.5], [0.01, 9.42, 31.99], [2.06, 2.18, 32.05], [2.05, 6.1, 31.36], [0.03, 3.1, 29.26], [0.03, 5.22, 30.46], [2.13, 8.95, 29.44], [2.05, 1.64, 29.76], [8.13, 7.44, 29.25], [6.11, 6.95, 55.04], [4.08, 4.55, 54.82], [4.08, 9.12, 53.63], [6.11, 2.06, 53.51], [6.12, 6.37, 52.7], [4.08, 2.65, 52.11], [4.08, 5.21, 51.9], [6.11, 8.44, 51.23], [6.11, 1.15, 51.16], [4.08, 7.38, 50.4], [4.08, 1.69, 49.78], [6.11, 4.4, 49.67], [6.12, 9.33, 48.17], [4.08, 6.61, 48.06], [4.08, 2.39, 47.42], [6.12, 5.97, 46.69], [6.12, 3.44, 46.63], [4.08, 0.29, 45.84], [4.08, 7.59, 45.77], [6.12, 1.34, 45.05], [6.12, 6.96, 44.41], [4.08, 4.24, 44.29], [4.08, 9.16, 42.8], [6.11, 2.04, 42.68], [6.12, 6.25, 42.04], [4.08, 2.67, 41.32], [4.08, 5.21, 41.25], [6.11, 8.36, 40.47], [6.11, 1.06, 40.4], [4.08, 7.31, 39.67], [4.08, 1.69, 39.03], [6.11, 4.4, 38.92], [6.12, 9.33, 37.42], [4.08, 6.61, 37.31], [4.08, 2.39, 36.67], [6.12, 5.97, 35.95], [6.12, 3.44, 35.88], [4.08, 0.29, 35.09], [4.08, 7.59, 35.02], [6.12, 1.34, 34.3], [6.12, 7.04, 33.61], [4.08, 4.24, 33.56], [4.08, 9.44, 32.07], [6.11, 2.18, 32.05], [6.14, 6.1, 31.36], [4.08, 3.21, 29.33], [4.1, 5.19, 30.58], [6.01, 8.95, 29.44], [6.14, 1.66, 29.78], [4.06, 7.4, 29.62]], "largest_force_eV_per_A": 0.028}, "notes_on_the_results": {"warnings": ["Alone, the slab of FeP₂ has states deep in its gap, as a face that isn't fully reconstructed does. Its bare levels, the dipole and the work may therefore be far from a real surface's, and so may the line-up where the crystals hardly bond.", "Alone, the slab of BaCu₂Se₂ has states deep in its gap, as a face that isn't fully reconstructed does. Its bare levels, the dipole and the work may therefore be far from a real surface's, and so may the line-up where the crystals hardly bond.", "In r²SCAN's narrower gaps the two crystals' bands overlap, so charge that passes between them may make the offsets too small.", "The joined cell has rearranged, moving an atom of Cu in BaCu₂Se₂ by 1.4 Å, and another search could end elsewhere."]}, "run_times": ["structure search with the learned potential PET-MAD and D3 (244 atoms): 788 s on 16 vCPUs (AMD EPYC).", "r²SCAN+rVV10 potentials and edges of a bulk crystal in our DFT code, 2 runs (6 to 20 atoms): 7 to 10 s each on 16 vCPUs (AMD EPYC).", "HSE06 band edges of a bulk crystal in our DFT code (6 atoms): 6 s on 16 vCPUs (AMD EPYC).", "HSE06 band edges of a bulk crystal in our DFT code (20 atoms): 23 s on 60 vCPUs (AMD EPYC).", "r²SCAN+rVV10 relaxation of a slab in our DFT code, 7 runs (100 to 244 atoms): 112 to 2,778 s each on 16 vCPUs (AMD EPYC, Intel Xeon).", "r²SCAN+rVV10 single point of a slab in our DFT code, 7 runs (100 to 244 atoms): 94 to 1,914 s each on 16 vCPUs (AMD EPYC, Intel Xeon)."]}